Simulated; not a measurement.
{"property": "how strain changes a point defect's energies", "host": "β-Ga2O3", "formula": "Ga2O3", "defect": "S on a site of O paired with an interstitial O", "symbol": "S_O–O_i", "method": "Plane-wave PAW DFT, in a supercell of 170 sites with one k-point away from Γ, Gaussian smearing of 0.01 eV and no symmetry, at 0 K and without vibrations, dispersion or spin–orbit coupling. Each charge starts from its own lowest site, structure and spin, which a search of many sites, rebonded shapes and random moves had found in r²SCAN and HSE06, without strain and with an older build. HSE06 relaxed the atoms to 0.005 eV/Å without strain, and to 0.01 at each strain of the series. DD-r²SCAN and r²SCAN each moved the atoms again, without strain. Each method has its own lattice and elastic constants, and its cutoff's middle is 510 eV in HSE06, 570 eV in DD-r²SCAN and 570 eV in r²SCAN. DD-r²SCAN is a dielectric-dependent global hybrid on r²SCAN, whose 26.5% of exact exchange is the inverse of r²SCAN's optical permittivity. G₀W₀ gives only the slope of the host's gap, on r²SCAN's orbitals and lattice and among 4×2×2 k-points, and warned that its gap or screening isn't converged. Each relaxed cell was searched for lower electronic states. A strained one starts from the unstrained structure and magnetic order, so another form may come lower under strain. Dipoles come from the stress less the perfect supercell's, averaged over the defect's own symmetry. Charged formation energies have Kumagai and Oba's correction, with r²SCAN's static permittivity and its slope in the strain. Their dipoles take the band edge's own slope, in place of the program's estimated offset.", "known_error": "Against measurements, and as a share of their mean size, HSE06 missed the volumes of 12 dopants in Si, Ge, GaAs and diamond by 20% on average, the pressure shifts of 16 levels in Si, Ge, GaAs and InP by 19%, and the traceless dipoles of 6 defects in Si and diamond by 26%, with every clear sign right. Most of those levels' shifts are largely the band's own. No other host was checked, and so no oxide or nitride.", "definitions": "Strain and stress are positive in tension. The conventional cell's a lies along x and its b in the plane of x and y, and tensors are listed as xx, yy, zz, yz, xz and xy. The elastic dipole is minus the formation energy's slope in the strain, with the atoms' chemical potentials fixed. The relaxation volume is that energy's slope in the pressure, where 1 Å³ is 6.24 meV/GPa. It's the crystal's change of volume at a fixed number of sites. An atom's listed neighbours are only its nearest, and may leave out bonds that are over about a tenth longer. A charged defect's values depend on where its electrons go, and have the Fermi level tied to the valence band's top unless they name the conduction band. Where a strain splits either edge, dipoles and slopes take its mean, while the series takes the highest valence state and the lowest conduction one. Under biaxial strain the crystal is a film on the named plane with a free face, and under uniaxial stress a bar along the named direction with free sides, both by linear elasticity. The values hold only for the printed form and its copies under the host's symmetry. Any form on an unlike site or along an unlike bond wasn't strained, though it can lie close in energy and have slopes of the other sign.", "notes": ["At the charge -2: In the search this pair lay above its separated parts at every Fermi level, so it isn't bound, and would last only while they can't move.", "By the search it can also take the charge +2 and +4, at which it wasn't strained."], "host_crystal": {"space_group": "C2/m", "a_b_c_Å": {"HSE06": [12.279, 3.042, 5.808], "DD-r²SCAN": [12.163, 3.017, 5.77], "r²SCAN": [12.256, 3.04, 5.809]}, "β_in_HSE06_degrees": 103.8, "volume_per_atom_Å3": {"HSE06": 10.53, "DD-r²SCAN": 10.28, "r²SCAN": 10.51}, "bulk_modulus_GPa": {"HSE06": 181, "DD-r²SCAN": 197, "r²SCAN": 181}, "elastic_constants_in_HSE06_GPa": {"C11": 246, "C12": 127, "C13": 135, "C15": -19, "C22": 357, "C23": 81, "C25": 14, "C33": 358, "C35": 8, "C44": 52, "C46": 18, "C55": 76, "C66": 99}, "band_gap_eV": {"HSE06": 4.19, "DD-r²SCAN": 5.74, "r²SCAN": 3.02}, "gap_under_pressure_meV_per_GPa": {"HSE06": 46.3, "DD-r²SCAN": 44.7, "r²SCAN": 45.0, "G₀W₀": 53.8}, "dipole_to_add_per_unit_charge_for_the_conduction_band_in_HSE06_eV": [8.4, 7.8, 9.0, 0.0, -0.6, 0.0]}, "states": [{"charge": 0, "net_spin_μB": 0, "structure_in_HSE06": {"point_group_within_0.1_Å": "m", "in_words": "One S has 1 O at 1.54 Å, and lies on a site of O, which in the perfect crystal has 3 neighbours at a mean 1.91 Å. One O lies between the sites, with 1 S at 1.54 Å and 2 Ga at 1.97 to 1.98 Å. The host's other largest moves are Ga by 0.49 Å.", "nearest_atoms_Å": ["O -0.77 0.00 -0.09", "S 0.77 0.00 0.09", "Ga -1.99 -1.49 -0.53", "Ga -1.99 1.48 -0.54", "Ga 1.47 0.00 2.24"]}, "Bader_charges_and_volumes_in_HSE06": "S +0.22 e and 15.7 Å³; O -1.37 e and 9.5 Å³; the perfect host's Ga +2.01 e and 7.7 Å³; the perfect host's O -1.34 e and 12.4 Å³", "elastic_dipole_eV": {"HSE06": [19.6, 21.2, 28.8, 0.0, -3.2, 0.0], "DD-r²SCAN": [21.2, 22.8, 30.7, 0.0, -3.2, 0.0], "r²SCAN": [20.0, 21.4, 28.9, 0.0, -3.0, 0.0]}, "relaxation_volume_Å3": {"HSE06": 20.0, "DD-r²SCAN": 19.6, "r²SCAN": 20.1}, "slopes_of_the_formation_energy": {"meV_per_%_of_biaxial_strain": {"(0 0 1)": {"HSE06": -229, "DD-r²SCAN": -242, "r²SCAN": -228}}, "meV_per_%_of_strain_under_uniaxial_stress": {"[1 0 0]": {"HSE06": -31, "DD-r²SCAN": -36, "r²SCAN": -32}}}}, {"charge": -2, "net_spin_μB": 0, "structure_in_HSE06": {"point_group_within_0.1_Å": "m", "in_words": "One S has 4 Ga at 2.19 to 2.33 Å, and lies on a site of O, which in the perfect crystal has 4 neighbours at a mean 2.01 Å. One O has 3 Ga at 1.78 to 1.90 Å, and lies 0.61 Å from a site of O, which in the perfect crystal has 3 neighbours at a mean 1.91 Å. One O lies between the sites, with 3 Ga at 1.88 to 1.90 Å. The host's other largest moves are Ga by 0.69 Å, O by 0.49 Å, O by 0.48 Å and Ga by 0.38 Å.", "nearest_atoms_Å": ["O -1.31 0.00 1.12", "O 1.12 0.00 0.89", "S 0.21 0.00 -2.01", "Ga -1.51 0.01 -0.65", "Ga 2.12 1.44 1.55", "Ga 2.12 -1.44 1.56", "Ga 2.05 0.00 -0.76", "Ga -1.09 1.55 2.19", "Ga -1.11 -1.55 2.19", "Ga 0.42 -1.62 -3.67", "Ga 0.42 1.62 -3.67", "O 2.10 -1.84 -0.29", "O 2.08 1.84 -0.30"]}, "Bader_charges_and_volumes_in_HSE06": "S -1.00 e and 19.8 Å³; O -1.32 e and 11.0 Å³; O -1.34 e and 11.1 Å³", "elastic_dipole_eV": {"HSE06": [33.4, 36.3, 38.5, 0.0, -3.8, 0.0], "DD-r²SCAN": [35.6, 38.7, 40.5, 0.0, -4.2, 0.0], "r²SCAN": [34.0, 36.7, 37.9, 0.0, -3.5, 0.0]}, "relaxation_volume_Å3": {"HSE06": 31.5, "DD-r²SCAN": 30.6, "r²SCAN": 31.7}, "relaxation_volume_with_the_Fermi_level_at_the_conduction_band_Å3": {"HSE06": 16.6, "DD-r²SCAN": 16.3, "r²SCAN": 17.2}, "slopes_of_the_formation_energy": {"meV_per_%_of_biaxial_strain": {"(0 0 1)": {"HSE06": -458, "DD-r²SCAN": -482, "r²SCAN": -464}}, "meV_per_%_of_strain_under_uniaxial_stress": {"[1 0 0]": {"HSE06": -92, "DD-r²SCAN": -99, "r²SCAN": -96}}}}], "levels": [{"transition": "(0/-2)", "notes": ["These charges' lowest forms are different centres, on unlike sites. So this level and its shifts hold only if the defect can move from one to the other.", "In r²SCAN it lies outside the gap."], "above_the_valence_band_eV": {"HSE06": 4.08, "DD-r²SCAN": 4.88, "r²SCAN": 3.19}, "growth_of_its_distance_from_the_valence_band_meV_per_GPa": {"HSE06": 36, "DD-r²SCAN": 34, "r²SCAN": 36}, "growth_of_its_distance_from_the_conduction_band_meV_per_GPa": {"HSE06": 10, "DD-r²SCAN": 10, "r²SCAN": 9}}], "agreement_of_the_methods": "Each of the defect's volumes and slopes has 3 methods. Of the 9 that aren't close to zero, they agree on every sign, and their range is a median 5% of the largest size. They agree on the order of the charges' volumes.", "series_in_HSE06": {"hydrostatic_pressure": {"volume_change_%": [-1.5, 0.0, 1.5], "pressure_GPa": [2.8, 0.0, -2.63], "band_gap_eV": [4.316, 4.19, 4.065], "charge_0": {"change_in_formation_energy_meV": [344, 0, -332], "mean_distance_from_S_to_its_1_nearest_O_Å": [1.537, 1.54, 1.543], "mean_distance_from_O_to_its_1_nearest_S_Å": [1.537, 1.54, 1.543]}, "charge_-2": {"change_in_formation_energy_meV": [538, 0, -526], "mean_distance_from_S_to_its_4_nearest_Ga_Å": [2.257, 2.27, 2.283], "mean_distance_from_O_to_its_3_nearest_Ga_Å": [1.869, 1.87, 1.873]}, "(0/-2)_between_different_centres_above_the_valence_band_eV": [4.179, 4.083, 3.985]}, "biaxial_strain_on_(0 0 1)": {"strain_%": [-2.0, -1.0, 0.0, 1.0, 2.0], "stress_GPa": [-7.17, -3.62, 0.0, 3.62, 7.17], "volume_change_per_unit_strain": 1.39, "band_gap_eV": [4.386, 4.293, 4.19, 4.038, 3.861], "rise_of_the_valence_top_beyond_its_mean_slope_meV": [-2, -1, 0, 41, 98], "charge_0": {"change_in_formation_energy_meV": [487, 235, 0, -223, -439], "mean_distance_from_S_to_its_1_nearest_O_Å": [1.537, 1.539, 1.54, 1.541, 1.542], "mean_distance_from_O_to_its_1_nearest_S_Å": [1.537, 1.539, 1.54, 1.541, 1.542]}, "charge_-2": {"change_in_formation_energy_meV": [953, 467, 0, -537, -1098], "mean_distance_from_S_to_its_4_nearest_Ga_Å": [2.247, 2.259, 2.27, 2.28, 2.291], "mean_distance_from_O_to_its_3_nearest_Ga_Å": [1.871, 1.869, 1.87, 1.872, 1.876]}, "(0/-2)_between_different_centres_above_the_valence_band_eV": [4.316, 4.199, 4.083, 3.926, 3.753]}, "uniaxial_stress_along_[1 0 0]": {"strain_%": [-1.0, 0.0, 1.0], "stress_GPa": [-1.6, 0.0, 1.59], "volume_change_per_unit_strain": 0.39, "band_gap_eV": [4.221, 4.19, 4.157], "charge_0": {"change_in_formation_energy_meV": [36, 0, -27], "mean_distance_from_S_to_its_1_nearest_O_Å": [1.54, 1.54, 1.539], "mean_distance_from_O_to_its_1_nearest_S_Å": [1.54, 1.54, 1.539]}, "charge_-2": {"change_in_formation_energy_meV": [93, 0, -94], "mean_distance_from_S_to_its_4_nearest_Ga_Å": [2.266, 2.27, 2.274], "mean_distance_from_O_to_its_3_nearest_Ga_Å": [1.875, 1.87, 1.867]}, "(0/-2)_between_different_centres_above_the_valence_band_eV": [4.111, 4.083, 4.049]}}, "run_times": ["HSE06 relaxation and search for lower states of the perfect supercell, in the DFT code (170 atoms): 29 s on one H200.", "HSE06 relaxation and search for lower states, in the DFT code, 2 runs (171 atoms): 31 to 34 s each on one H100.", "HSE06 relaxations and searches for lower states under strain of the perfect supercell, in the DFT code, 2 runs (170 atoms): 53 to 57 s each on one H200.", "HSE06 relaxations and searches for lower states under strain of the perfect supercell, in the DFT code (170 atoms): 91 s on one H100.", "HSE06 relaxations and searches for lower states under strain, in the DFT code, 2 runs (171 atoms): 234 to 243 s each on one H100.", "DD-r²SCAN relaxation and search for lower states of the perfect supercell, in the DFT code (170 atoms): 42 s on one H200.", "DD-r²SCAN relaxation and search for lower states, in the DFT code, 2 runs (171 atoms): 43 to 47 s each on one H100.", "r²SCAN relaxation and search for lower states of the perfect supercell, in the DFT code (170 atoms): 139 s on 8 vCPUs (AMD EPYC).", "r²SCAN relaxation and search for lower states, in the DFT code, 2 runs (171 atoms): 208 to 259 s each on 8 vCPUs (AMD EPYC 9755)."]}